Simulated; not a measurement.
{"material": "Fm-3m ZrO₂(111) on R-3m KLaO₂(0001)", "family": "junctions of semiconductors and insulators", "design": {"substrate": "KLaO2", "film": "ZrO2 Fm-3m", "fit": 1}, "method": "One abrupt interface between two stoichiometric slabs in vacuum, at 0 K, with the film strained to the substrate. Indices are on the axes of each space group's standard setting. Each crystal was relaxed beforehand in r²SCAN+rVV10 in VASP. The learned potential PET-MAD ranked its faces and endings, and with D3 chose the arrangement, and but for magnetic metals and some other magnets set the film's thinning and inner displacements and each slab's far face, which DFT holds as they are. r²SCAN+rVV10 in our DFT code (PAW, 480 eV, dipole correction) relaxed up to 6 Å on each side of the interface, and the same atoms of each slab alone, for up to three pairs of endings. The values are those of the pair with the highest work of separation less the cost of its two cuts, which is the potential's less what the bare slabs gain in DFT. Band edges are those of the unstrained bulk crystals in HSE06, plus any spin–orbit shift from r²SCAN in VASP, lined up by the atoms' potentials in each slab's middle, and followed to the interface along any field there.", "check_against_measurements": {"summary": "The valence offsets were compared with published measurements on 103 pairs, whatever face was measured, and the conduction offsets on 40, many of them derived from measured gaps. They were 0.91 and 0.93 eV off (root mean square). Half of the valence offsets were within 0.38 eV, but 19 missed by over 1 eV, and the worst by 3.9 eV. Sorted afterwards, those with a face that is said to be made neutral by a partly filled plane, or with a warning of a field, did no better than predicting no change, and those with a gap of over 6 eV were about 1.2 eV off. The work and the dipole are unchecked. About a fifth of the library was added after this comparison: most of its magnets, ordered alloys and semimetals, every crystal of over 24 atoms, and those with Pr, Nd or a noble gas.", "properties": {"valence offset": {"bar": "missed, with a mean error in a change of 0.92 eV, against a bar of 0.35 and 1.76 for predicting no change", "least_change_taken_as_resolved": "0.95 eV"}, "conduction offset": {"bar": "missed, with a mean error in a change of 0.70 eV, against a bar of 0.35 and 1.42 for predicting no change", "least_change_taken_as_resolved": "0.95 eV"}}}, "known_limit": "Our DFT code often warns that a k-mesh, which is shifted off Γ, lacks the crystal's symmetry. For 107 bulk crystals with that warning, the HSE06 gaps were within 0.1 eV of VASP's. Its effect on the slabs is untested.", "warnings": ["Nothing tests how far the two crystals would react in time, or whether this interface could be grown. Other faces, endings or oxygen contents can give very different values."], "caution": "Some of these results are doubtful; see the notes after them.", "substrate": {"formula": "KLaO2", "space_group": "R-3m", "lattice_lengths_A": [3.703, 3.703, 18.497], "face": "(0001)", "cells_in_the_ending": 2, "outer_planes_before_relaxing": "K, O₂ at 1.9 Å", "on_the_relaxed_bare_face": "each element's outermost atom lies at a depth of 0.0 Å for K, 1.5 Å for O and 2.7 Å for La", "hse06_gap_eV": 5.13, "r2scan_rvv10_gap_without_spin_orbit_coupling_eV": 4.18, "spin_orbit_coupling_included": true, "bare_ionisation_energy_eV": 2.52, "bare_electron_affinity_eV": -2.61}, "film": {"formula": "ZrO2", "space_group": "Fm-3m", "lattice_lengths_A": [5.081, 5.081, 5.081], "face": "(111)", "cells_in_the_ending": 1, "outer_planes_before_relaxing": "O, Zr at 0.7 Å, O at 1.5 Å, O at 2.9 Å", "on_the_relaxed_bare_face": "each element's outermost atom lies at a depth of 0.0 Å for O and 0.8 Å for Zr", "note": "The lattice lengths are the unstrained crystal's, and the bare levels the strained film's.", "hse06_gap_eV": 5.0, "r2scan_rvv10_gap_without_spin_orbit_coupling_eV": 3.89, "spin_orbit_coupling_included": true, "bare_ionisation_energy_eV": 7.68, "bare_electron_affinity_eV": 2.68}, "fit": "2 cells of ZrO₂(111) on 2 of KLaO₂(0001), with [10-1] along [11-20], in 23.8 Å² and 66 atoms; the film is strained by +3.1% and +3.1% in the plane and −2.9% along its normal", "values": {"valence_offset_eV": -3.96, "conduction_offset_eV": -4.09, "work_of_separation_J_per_m2": 0.31, "shortest_distance_across_A": 2.95, "interface_dipole_eV": 1.2, "alignment": "staggered (type II), with the lower conduction edge in ZrO₂ and the higher valence edge in KLaO₂"}, "standard_errors": {}, "definitions": {"valence_offset_eV": "The film's valence edge less the substrate's.", "conduction_offset_eV": "The film's conduction edge less the substrate's.", "work_of_separation_J_per_m2": "The energy to part the interface into two relaxed slabs, with the film still strained.", "shortest_distance_across_A": "The shortest distance between an atom of the substrate and one of the film.", "interface_dipole_eV": "How far joining raises the film's levels against the substrate's, from where a common vacuum level puts them."}, "search": ["the learned potential PET-MAD, with D3's dispersion, relaxed 32 placings, and has a work of separation of 0.83 J/m² for this one", "KLaO₂(0001) is made neutral by a partly filled outer plane, and ends, before relaxing and in 2 cells of its face, in K, O₂ at 1.9 Å", "ZrO₂ ends, before relaxing and in one cell of its face, in O, Zr at 0.7 Å, O at 1.5 Å, O at 2.9 Å"], "other_endings": [], "bonding": "shortest distance across 2.95 Å (O–K, the film's atom first); contacts within 1.17 times their covalent radii and 0.7 Å of both atoms' shortest: O–K 8.4 per nm² at 2.95–3.14 Å", "structure": {"cell_A": [[-1.852, 3.207, 0.0], [-5.555, -3.207, 0.0], [0.0, 0.0, 53.76]], "symbols": "K O O La La O O K K O O La La O O K K O O La La O O K O Zr O O Zr O O Zr O O Zr O O Zr O O Zr O O Zr O O Zr O O Zr O O Zr O O Zr O O Zr O O Zr O O Zr O", "substrate_atoms": 24, "positions_from_the_learned_potential_A": [[-3.87, -0.1, 7.36], [-5.5, -1.03, 9.12], [-1.96, -1.13, 8.92], [-1.85, 1.08, 10.06], [-3.72, -2.14, 10.3], [-3.66, 0.03, 11.44], [-1.91, 3.17, 11.36], [-3.7, 2.14, 13.27], [-5.55, -1.07, 13.27], [-5.55, 1.07, 15.15], [-1.85, 1.07, 15.15], [-7.41, 0.0, 16.35], [-3.7, 0.0, 16.35], [-3.7, 2.14, 17.55], [-5.55, -1.07, 17.55], [-1.85, 1.07, 19.43], [-5.55, 1.07, 19.43], [-3.73, -0.02, 21.17], [-7.35, 0.03, 21.25], [-5.56, -1.08, 22.58], [-3.69, 2.14, 22.37], [-1.9, 1.03, 23.49], [-5.46, 1.12, 23.64], [-3.55, 0.06, 25.4], [-5.5, -3.13, 46.4], [-3.64, -2.06, 45.67], [-5.5, -0.99, 44.98], [-3.65, -2.06, 43.58], [-5.5, -0.98, 42.88], [-5.5, -3.13, 42.19], [-5.5, -0.99, 40.72], [-5.5, -3.13, 40.03], [-3.65, -2.06, 39.34], [-5.5, -3.13, 37.87], [-3.65, -2.06, 37.18], [-5.5, -0.99, 36.49], [-3.65, -2.06, 35.02], [-5.5, -0.99, 34.34], [-5.5, -3.13, 33.65], [-5.43, -0.98, 32.2], [-5.53, -3.1, 31.51], [-5.62, 1.0, 30.65], [-0.2, 0.0, 29.21], [-3.64, -2.09, 28.61], [-5.38, -0.92, 27.96], [-3.65, 0.08, 46.4], [-1.79, 1.15, 45.67], [-1.8, -0.99, 44.98], [-1.8, 1.15, 43.58], [-1.79, -0.98, 42.88], [-3.65, 0.08, 42.19], [-1.8, -0.99, 40.72], [-3.65, 0.08, 40.03], [-1.8, 1.15, 39.34], [-3.65, 0.08, 37.87], [-1.8, 1.15, 37.18], [-1.8, -0.99, 36.49], [-1.8, 1.15, 35.02], [-1.8, -0.99, 34.34], [-3.65, 0.08, 33.65], [-1.89, -1.03, 32.08], [-3.72, 0.06, 31.54], [-1.7, 1.26, 30.83], [-3.45, 0.04, 29.45], [-1.92, 1.24, 28.74], [-3.79, 1.85, 27.65]], "relaxed_positions_A": [[-3.87, -0.1, 7.36], [-5.5, -1.03, 9.12], [-1.96, -1.13, 8.92], [-1.85, 1.08, 10.06], [-3.72, -2.14, 10.3], [-3.66, 0.03, 11.44], [-1.91, 3.17, 11.36], [-3.7, 2.14, 13.27], [-5.55, -1.07, 13.27], [-5.55, 1.07, 15.15], [-1.85, 1.07, 15.15], [-7.41, 0.0, 16.35], [-3.7, 0.0, 16.35], [-3.7, 2.14, 17.55], [-5.55, -1.07, 17.55], [-1.85, 1.07, 19.43], [-5.55, 1.07, 19.43], [-3.75, -0.04, 21.27], [-7.34, 0.02, 21.36], [-5.57, -1.09, 22.66], [-3.69, 2.13, 22.4], [-1.92, 1.01, 23.59], [-5.44, 1.12, 23.79], [-3.53, 0.07, 25.33], [-5.5, -3.11, 46.32], [-3.63, -2.04, 45.6], [-5.5, -0.97, 44.9], [-3.64, -2.04, 43.51], [-5.49, -0.96, 42.8], [-5.5, -3.11, 42.12], [-5.5, -0.97, 40.65], [-5.5, -3.11, 39.96], [-3.64, -2.04, 39.27], [-5.5, -3.11, 37.8], [-3.65, -2.04, 37.11], [-5.5, -0.97, 36.42], [-3.64, -2.04, 34.95], [-5.5, -0.97, 34.26], [-5.5, -3.11, 33.57], [-5.41, -0.95, 32.14], [-5.53, -3.07, 31.39], [-5.61, 1.03, 30.59], [-0.22, 0.01, 29.18], [-3.63, -2.06, 28.52], [-5.41, -0.91, 27.98], [-3.65, 0.1, 46.32], [-1.78, 1.17, 45.6], [-1.79, -0.97, 44.9], [-1.79, 1.17, 43.51], [-1.79, -0.96, 42.8], [-3.64, 0.1, 42.12], [-1.79, -0.97, 40.65], [-3.65, 0.1, 39.96], [-1.79, 1.17, 39.27], [-3.64, 0.1, 37.8], [-1.79, 1.17, 37.11], [-1.79, -0.97, 36.42], [-1.79, 1.17, 34.95], [-1.79, -0.97, 34.26], [-3.64, 0.1, 33.57], [-1.89, -1.01, 32.03], [-3.71, 0.09, 31.44], [-1.7, 1.29, 30.79], [-3.43, 0.07, 29.39], [-1.92, 1.27, 28.65], [-3.79, 1.89, 27.65]], "largest_force_eV_per_A": 0.041}, "notes_on_the_results": {"warnings": ["Alone, the slab of KLaO₂ has states deep in its gap, as a face that isn't fully reconstructed does. Its bare levels, the dipole and the work may therefore be far from a real surface's, and so may the line-up where the crystals hardly bond."]}, "run_times": ["structure search with the learned potential PET-MAD and D3 (66 atoms): 166 s on 16 vCPUs (AMD EPYC).", "r²SCAN+rVV10 potentials and edges of a bulk crystal in our DFT code, 2 runs (3 to 4 atoms): 3 to 4 s each on 16 vCPUs (AMD EPYC).", "HSE06 band edges of a bulk crystal in our DFT code, 2 runs (3 to 4 atoms): 6 to 7 s each on 16 vCPUs (AMD EPYC, Intel Xeon).", "r²SCAN+rVV10 relaxation of a slab in our DFT code, 3 runs (24 to 66 atoms): 24 to 474 s each on 16 vCPUs (AMD EPYC, Intel Xeon).", "r²SCAN+rVV10 single point of a slab in our DFT code, 3 runs (24 to 66 atoms): 22 to 142 s each on 16 vCPUs (AMD EPYC, Intel Xeon)."]}